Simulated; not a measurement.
{"material": "P4₂/mnm MgF₂(100) on P4/nmm BaZrN₂(001)", "family": "junctions of semiconductors and insulators", "design": {"substrate": "BaZrN2", "film": "MgF2", "fit": 1}, "method": "One abrupt interface between two stoichiometric slabs in vacuum, at 0 K, with the film strained to the substrate. Indices are on the axes of each space group's standard setting. Each crystal was relaxed beforehand in r²SCAN+rVV10 in VASP. The learned potential PET-MAD ranked its faces and endings, and with D3 chose the arrangement, and but for magnetic metals and some other magnets set the film's thinning and inner displacements and each slab's far face, which DFT holds as they are. r²SCAN+rVV10 in our DFT code (PAW, 480 eV, dipole correction) relaxed up to 6 Å on each side of the interface, and the same atoms of each slab alone, for up to three pairs of endings. The values are those of the pair with the highest work of separation less the cost of its two cuts, which is the potential's less what the bare slabs gain in DFT. Band edges are those of the unstrained bulk crystals in HSE06, plus any spin–orbit shift from r²SCAN in VASP, lined up by the atoms' potentials in each slab's middle, and followed to the interface along any field there.", "check_against_measurements": {"summary": "The valence offsets were compared with published measurements on 103 pairs, whatever face was measured, and the conduction offsets on 40, many of them derived from measured gaps. They were 0.91 and 0.93 eV off (root mean square). Half of the valence offsets were within 0.38 eV, but 19 missed by over 1 eV, and the worst by 3.9 eV. Sorted afterwards, those with a face that is said to be made neutral by a partly filled plane, or with a warning of a field, did no better than predicting no change, and those with a gap of over 6 eV were about 1.2 eV off. The work and the dipole are unchecked. About a fifth of the library was added after this comparison: most of its magnets, ordered alloys and semimetals, every crystal of over 24 atoms, and those with Pr, Nd or a noble gas.", "properties": {"valence offset": {"bar": "missed, with a mean error in a change of 0.92 eV, against a bar of 0.35 and 1.76 for predicting no change", "least_change_taken_as_resolved": "0.95 eV"}, "conduction offset": {"bar": "missed, with a mean error in a change of 0.70 eV, against a bar of 0.35 and 1.42 for predicting no change", "least_change_taken_as_resolved": "0.95 eV"}}}, "warnings": ["Nothing tests how far the two crystals would react in time, or whether this interface could be grown. Other faces, endings or oxygen contents can give very different values."], "substrate": {"formula": "BaZrN2", "space_group": "P4/nmm", "lattice_lengths_A": [4.163, 4.163, 8.362], "face": "(001)", "cells_in_the_ending": 1, "outer_planes_before_relaxing": "BaN, Zr at 2.2 Å, N₂ at 2.9 Å", "on_the_relaxed_bare_face": "each element's outermost atom lies at a depth of 0.0 Å for Ba, 0.3 Å for N and 2.2 Å for Zr", "hse06_gap_eV": 1.98, "r2scan_rvv10_gap_without_spin_orbit_coupling_eV": 1.43, "spin_orbit_coupling_included": true, "bare_ionisation_energy_eV": 2.73, "bare_electron_affinity_eV": 0.74}, "film": {"formula": "MgF2", "space_group": "P4_2/mnm", "lattice_lengths_A": [4.586, 4.586, 3.027], "face": "(100)", "cells_in_the_ending": 1, "outer_planes_before_relaxing": "F, Mg at 0.9 Å, F at 1.8 Å, F at 2.3 Å", "on_the_relaxed_bare_face": "each element's outermost atom lies at a depth of 0.0 Å for F and 1.0 Å for Mg", "note": "The lattice lengths are the unstrained crystal's, and the bare levels the strained film's.", "hse06_gap_eV": 9.63, "r2scan_rvv10_gap_without_spin_orbit_coupling_eV": 8.14, "spin_orbit_coupling_included": false, "bare_ionisation_energy_eV": 11.63, "bare_electron_affinity_eV": 1.99}, "fit": "4 cells of MgF₂(100) on 3 of BaZrN₂(001), with [001] along [110], in 52.0 Å² and 168 atoms; the film is strained by −2.8% and −3.7% in the plane and +3.7% along its normal", "values": {"valence_offset_eV": -8.57, "conduction_offset_eV": -0.92, "work_of_separation_J_per_m2": 0.3, "shortest_distance_across_A": 3.04, "interface_dipole_eV": 0.34, "alignment": "staggered (type II), with the lower conduction edge in MgF₂ and the higher valence edge in BaZrN₂"}, "standard_errors": {}, "definitions": {"valence_offset_eV": "The film's valence edge less the substrate's.", "conduction_offset_eV": "The film's conduction edge less the substrate's.", "work_of_separation_J_per_m2": "The energy to part the interface into two relaxed slabs, with the film still strained.", "shortest_distance_across_A": "The shortest distance between an atom of the substrate and one of the film.", "interface_dipole_eV": "How far joining raises the film's levels against the substrate's, from where a common vacuum level puts them."}, "search": ["the learned potential PET-MAD, with D3's dispersion, relaxed 32 placings, and has a work of separation of 0.71 J/m² for this one", "BaZrN₂ ends, before relaxing and in one cell of its face, in BaN, Zr at 2.2 Å, N₂ at 2.9 Å", "MgF₂ ends, before relaxing and in one cell of its face, in F, Mg at 0.9 Å, F at 1.8 Å, F at 2.3 Å"], "other_endings": [], "bonding": "shortest distance across 3.04 Å (F–Ba, the film's atom first); contacts within 1.17 times their covalent radii and 0.7 Å of both atoms' shortest: F–Ba 7.7 per nm² at 3.04–3.15 Å, Mg–Ba 3.8 per nm² at 3.73–4.01 Å", "structure": {"cell_A": [[4.163, 4.163, 0.0], [-8.325, 4.163, 0.0], [0.0, 0.0, 57.6]], "symbols": "Ba N Zr N N Zr N Ba Ba N Zr N N Zr N Ba Ba N Zr N N Zr N Ba Ba N Zr N N Zr N Ba Ba N Zr N N Zr N Ba Ba N Zr N N Zr N Ba Ba N Zr N N Zr N Ba Ba N Zr N N Zr N Ba Ba N Zr N N Zr N Ba F Mg F F Mg F F Mg F F Mg F F Mg F F Mg F F Mg F F Mg F F Mg F F Mg F F Mg F F Mg F F Mg F F Mg F F Mg F F Mg F F Mg F F Mg F F Mg F F Mg F F Mg F F Mg F F Mg F F Mg F F Mg F F Mg F F Mg F F Mg F F Mg F F Mg F F Mg F F Mg F", "substrate_atoms": 72, "positions_from_the_learned_potential_A": [[-4.16, 6.24, 6.69], [-2.09, 4.16, 7.03], [-2.08, 4.16, 9.01], [-4.16, 4.16, 9.74], [-2.08, 6.24, 9.75], [-4.16, 6.24, 10.47], [-4.16, 6.24, 12.46], [-2.08, 4.16, 12.64], [-4.16, 6.24, 15.19], [-2.08, 4.16, 15.37], [-2.08, 4.16, 17.36], [-4.16, 4.16, 18.09], [-2.08, 6.24, 18.09], [-4.16, 6.24, 18.83], [-4.16, 6.24, 20.82], [-2.08, 4.16, 21.0], [-4.16, 6.24, 23.55], [-2.08, 4.16, 23.73], [-2.08, 4.17, 25.72], [-4.16, 4.17, 26.43], [-2.08, 6.25, 26.44], [-4.17, 6.25, 27.18], [-4.15, 6.26, 29.14], [-2.13, 4.17, 29.56], [0.01, 2.08, 6.69], [-6.25, 4.16, 7.03], [-6.24, 4.16, 9.01], [-4.16, 8.32, 9.74], [-6.24, 6.24, 9.75], [-0.0, 2.08, 10.47], [-0.0, 2.08, 12.46], [-6.24, 4.16, 12.64], [-0.0, 2.08, 15.19], [-6.24, 4.16, 15.37], [-6.24, 4.16, 17.36], [0.0, 0.0, 18.09], [2.08, 2.08, 18.09], [-0.0, 2.08, 18.83], [-0.0, 2.08, 20.82], [-6.24, 4.16, 21.0], [-0.0, 2.08, 23.55], [-6.24, 4.16, 23.73], [-6.24, 4.16, 25.73], [-4.16, 8.32, 26.42], [-6.24, 6.24, 26.42], [-0.0, 2.09, 27.17], [-0.0, 2.11, 29.11], [-6.24, 4.12, 29.54], [-4.16, 2.08, 6.69], [2.08, 4.16, 7.03], [2.08, 4.16, 9.01], [0.0, 4.16, 9.74], [-2.08, 2.08, 9.75], [-0.0, 6.24, 10.47], [-4.16, 2.08, 12.46], [2.08, 4.16, 12.64], [-4.16, 2.08, 15.19], [2.08, 4.16, 15.37], [2.08, 4.16, 17.36], [-0.0, 4.16, 18.09], [-2.08, 2.08, 18.09], [-4.16, 2.08, 18.83], [-4.16, 2.08, 20.82], [2.08, 4.16, 21.0], [-4.16, 2.08, 23.55], [2.08, 4.16, 23.73], [2.08, 4.16, 25.72], [-0.0, 4.17, 26.4], [-2.08, 2.08, 26.4], [-4.16, 2.08, 27.17], [-4.15, 2.09, 29.12], [2.09, 4.13, 29.62], [-0.99, 3.13, 50.91], [-1.56, 1.61, 49.94], [0.26, 1.88, 49.13], [-2.38, 2.43, 48.38], [-2.04, 4.18, 47.54], [-0.65, 0.7, 46.68], [-1.17, 3.3, 46.02], [-1.53, 1.58, 45.15], [0.18, 1.95, 44.26], [-2.42, 2.48, 43.66], [-2.04, 4.18, 42.77], [-0.63, 0.68, 41.88], [-1.15, 3.28, 41.28], [-1.53, 1.58, 40.39], [0.18, 1.95, 39.5], [-2.42, 2.48, 38.9], [-2.04, 4.18, 38.01], [-0.63, 0.69, 37.08], [-1.19, 3.33, 36.41], [-1.53, 1.58, 35.63], [0.18, 1.96, 34.7], [-2.36, 2.38, 33.97], [-2.07, 4.21, 33.31], [-0.38, 0.4, 32.14], [-6.19, 4.17, 50.91], [-2.6, 6.81, 49.94], [-4.94, 2.92, 49.13], [-3.42, 7.64, 48.38], [-7.24, 5.22, 47.54], [-1.69, 5.91, 46.68], [-6.37, 4.34, 46.02], [-2.57, 6.78, 45.15], [-5.03, 3.0, 44.26], [-3.46, 7.68, 43.66], [-7.25, 5.22, 42.77], [-1.67, 5.89, 41.88], [-6.35, 4.32, 41.28], [-2.57, 6.78, 40.39], [-5.03, 3.0, 39.5], [-3.46, 7.68, 38.9], [-7.25, 5.22, 38.01], [-1.67, 5.89, 37.1], [-6.38, 4.36, 36.44], [-2.56, 6.79, 35.65], [-5.0, 2.97, 34.7], [-3.36, 7.62, 34.02], [1.03, 1.1, 33.24], [-1.54, 5.67, 32.18], [1.09, 5.21, 50.91], [0.53, 3.69, 49.94], [2.34, 3.96, 49.13], [-0.3, 4.51, 48.38], [-4.12, 2.1, 47.54], [1.43, 2.78, 46.68], [0.92, 5.38, 46.02], [0.56, 3.66, 45.15], [2.26, 4.04, 44.26], [-0.34, 4.56, 43.66], [-4.13, 2.1, 42.77], [1.46, 2.76, 41.88], [0.93, 5.37, 41.28], [0.56, 3.66, 40.39], [2.26, 4.04, 39.5], [-0.34, 4.56, 38.9], [-4.13, 2.1, 38.01], [1.45, 2.77, 37.09], [0.9, 5.4, 36.43], [0.56, 3.67, 35.63], [2.29, 4.01, 34.7], [-0.24, 4.5, 33.97], [-4.17, 2.14, 33.16], [1.73, 2.52, 32.14], [-4.11, 6.25, 50.91], [-4.68, 4.73, 49.94], [-2.86, 5.0, 49.13], [-5.5, 5.55, 48.38], [-5.16, 7.3, 47.54], [-3.77, 3.83, 46.68], [-4.29, 6.42, 46.02], [-4.65, 4.7, 45.15], [-2.94, 5.08, 44.26], [-5.55, 5.6, 43.66], [-5.17, 7.3, 42.77], [-3.75, 3.8, 41.88], [-4.27, 6.41, 41.28], [-4.65, 4.7, 40.39], [-2.94, 5.08, 39.5], [-5.55, 5.6, 38.9], [-5.17, 7.3, 38.01], [-3.75, 3.8, 37.1], [-4.3, 6.44, 36.43], [-4.65, 4.69, 35.65], [-2.93, 5.07, 34.75], [-5.48, 5.49, 34.02], [-5.13, 7.27, 33.26], [-3.53, 3.67, 32.17]], "relaxed_positions_A": [[-4.16, 6.24, 6.69], [-2.09, 4.16, 7.03], [-2.08, 4.16, 9.01], [-4.16, 4.16, 9.74], [-2.08, 6.24, 9.75], [-4.16, 6.24, 10.47], [-4.16, 6.24, 12.46], [-2.08, 4.16, 12.64], [-4.16, 6.24, 15.19], [-2.08, 4.16, 15.37], [-2.08, 4.16, 17.36], [-4.16, 4.16, 18.09], [-2.08, 6.24, 18.09], [-4.16, 6.24, 18.83], [-4.16, 6.24, 20.82], [-2.08, 4.16, 21.0], [-4.16, 6.24, 23.55], [-2.08, 4.16, 23.73], [-2.08, 4.17, 25.73], [-4.16, 4.16, 26.49], [-2.08, 6.25, 26.49], [-4.17, 6.25, 27.2], [-4.17, 6.27, 29.19], [-2.14, 4.2, 29.45], [0.01, 2.08, 6.69], [-6.25, 4.16, 7.03], [-6.24, 4.16, 9.01], [-4.16, 8.32, 9.74], [-6.24, 6.24, 9.75], [0.0, 2.08, 10.47], [0.0, 2.08, 12.46], [-6.24, 4.16, 12.64], [0.0, 2.08, 15.19], [-6.24, 4.16, 15.37], [-6.24, 4.16, 17.36], [0.0, 0.0, 18.09], [2.08, 2.08, 18.09], [0.0, 2.08, 18.83], [0.0, 2.08, 20.82], [-6.24, 4.16, 21.0], [0.0, 2.08, 23.55], [-6.24, 4.16, 23.73], [-6.24, 4.16, 25.73], [-4.16, 8.32, 26.45], [-6.24, 6.24, 26.45], [-0.01, 2.09, 27.19], [0.0, 2.09, 29.15], [-6.26, 4.14, 29.38], [-4.16, 2.08, 6.69], [2.08, 4.16, 7.03], [2.08, 4.16, 9.01], [0.0, 4.16, 9.74], [-2.08, 2.08, 9.75], [0.0, 6.24, 10.47], [-4.16, 2.08, 12.46], [2.08, 4.16, 12.64], [-4.16, 2.08, 15.19], [2.08, 4.16, 15.37], [2.08, 4.16, 17.36], [0.0, 4.16, 18.09], [-2.08, 2.08, 18.09], [-4.16, 2.08, 18.83], [-4.16, 2.08, 20.82], [2.08, 4.16, 21.0], [-4.16, 2.08, 23.55], [2.08, 4.16, 23.73], [2.08, 4.16, 25.72], [-0.0, 4.17, 26.43], [-2.09, 2.08, 26.44], [-4.15, 2.07, 27.21], [-4.13, 2.06, 29.19], [2.1, 4.12, 29.51], [-0.98, 3.12, 50.78], [-1.54, 1.6, 49.8], [0.27, 1.87, 48.99], [-2.37, 2.42, 48.24], [-2.03, 4.17, 47.4], [-0.64, 0.69, 46.54], [-1.15, 3.29, 45.88], [-1.51, 1.57, 45.01], [0.19, 1.94, 44.12], [-2.41, 2.46, 43.52], [-2.03, 4.17, 42.63], [-0.61, 0.67, 41.74], [-1.13, 3.27, 41.14], [-1.51, 1.57, 40.25], [0.19, 1.94, 39.37], [-2.41, 2.46, 38.76], [-2.03, 4.17, 37.87], [-0.63, 0.69, 37.0], [-1.16, 3.3, 36.32], [-1.52, 1.56, 35.47], [0.22, 1.92, 34.63], [-2.35, 2.37, 33.87], [-2.06, 4.2, 33.18], [-0.48, 0.48, 32.11], [-6.18, 4.16, 50.78], [-2.58, 6.8, 49.8], [-4.93, 2.91, 48.99], [-3.41, 7.62, 48.24], [-7.23, 5.21, 47.4], [-1.68, 5.9, 46.54], [-6.36, 4.33, 45.88], [-2.55, 6.77, 45.01], [-5.01, 2.98, 44.12], [-3.45, 7.67, 43.52], [-7.24, 5.21, 42.63], [-1.66, 5.88, 41.74], [-6.34, 4.31, 41.14], [-2.55, 6.77, 40.25], [-5.01, 2.98, 39.37], [-3.45, 7.67, 38.76], [-7.24, 5.21, 37.87], [-1.67, 5.89, 37.01], [-6.36, 4.33, 36.35], [-2.54, 6.77, 35.48], [-4.96, 2.93, 34.61], [-3.35, 7.62, 33.9], [1.01, 1.13, 33.07], [-1.62, 5.73, 32.16], [1.1, 5.2, 50.78], [0.54, 3.68, 49.8], [2.35, 3.95, 48.99], [-0.29, 4.5, 48.24], [-4.11, 2.09, 47.4], [1.45, 2.77, 46.54], [0.93, 5.37, 45.88], [0.57, 3.65, 45.01], [2.27, 4.03, 44.12], [-0.33, 4.55, 43.52], [-4.11, 2.09, 42.63], [1.47, 2.75, 41.74], [0.95, 5.35, 41.14], [0.57, 3.65, 40.25], [2.27, 4.03, 39.37], [-0.33, 4.55, 38.76], [-4.11, 2.09, 37.87], [1.45, 2.77, 37.0], [0.93, 5.37, 36.34], [0.58, 3.65, 35.47], [2.34, 3.96, 34.63], [-0.23, 4.49, 33.87], [-4.16, 2.13, 32.95], [1.64, 2.64, 32.12], [-4.1, 6.24, 50.78], [-4.67, 4.72, 49.8], [-2.85, 4.99, 48.99], [-5.49, 5.54, 48.24], [-5.15, 7.29, 47.4], [-3.76, 3.81, 46.54], [-4.28, 6.41, 45.88], [-4.64, 4.69, 45.01], [-2.93, 5.07, 44.12], [-5.53, 5.59, 43.52], [-5.16, 7.29, 42.63], [-3.74, 3.79, 41.74], [-4.26, 6.39, 41.14], [-4.64, 4.69, 40.25], [-2.93, 5.07, 39.37], [-5.53, 5.59, 38.76], [-5.16, 7.29, 37.87], [-3.76, 3.81, 37.01], [-4.28, 6.41, 36.34], [-4.64, 4.67, 35.48], [-2.89, 5.03, 34.69], [-5.48, 5.48, 33.89], [-5.11, 7.25, 33.08], [-3.57, 3.74, 32.14]], "largest_force_eV_per_A": 0.079}, "run_times": ["structure search with the learned potential PET-MAD and D3 (168 atoms): 211 s on 16 vCPUs (AMD EPYC).", "r²SCAN+rVV10 potentials and edges of a bulk crystal in our DFT code, 2 runs (6 to 8 atoms): 3 to 4 s each on 16 vCPUs (AMD EPYC).", "HSE06 band edges of a bulk crystal in our DFT code, 2 runs (6 to 8 atoms): 5 to 23 s each on 16 vCPUs (AMD EPYC, Intel Xeon).", "r²SCAN+rVV10 relaxation of a slab in our DFT code, 3 runs (72 to 168 atoms): 51 to 596 s each on 16 vCPUs (AMD EPYC).", "r²SCAN+rVV10 single point of a slab in our DFT code, 3 runs (72 to 168 atoms): 58 to 231 s each on 16 vCPUs (AMD EPYC, Intel Xeon)."]}